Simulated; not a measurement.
{"formula": "Ti2Mn3Ga", "space_group": "P6_3/mmc", "property": "magnetic ground state among collinear orders", "method": {"name": "r²SCAN", "program": "dft", "known_error": "On metals of V to Ni other than oxides and halides in our tests, it told rightly whether a magnet has a net moment or is an antiferromagnet in 82 of 96, made strong magnets' net moments 14% too large on average, and gave moments to 13 of 22 that have no magnetic order. Its competing phases and elements may have used any of our builds. Put on one zero, their energies agreed within 0.13 meV per atom in nine of ten, but about one magnetic run in fifty ended in another state."}, "notes": ["The moments are spins alone, and a site's is that within a sphere whose radius is about 0.4 of its atom's shortest bond.", "Plain r²SCAN's moments in the antiferromagnetic metals that we tested were about right where the measured ones are large, but 1 to 2 μB too high where those are about 2 μB or less. Plain r²SCAN also gives moments, small or large, to many metals that have no magnetic order."], "caution": "Some of these results are doubtful; see the notes after them.", "structure": {"cell": {"a": 5.008, "c": 8.066}, "sites": [["Ti", "4f", "1/3", "2/3", 0.0685], ["Mn", "6h", 0.8273, 0.6546, 0.25], ["Ga", "2a", 0, 0, 0]], "relaxed_in": "r²SCAN", "starting_structure": "a guess, made by putting other elements into a known structure and scaling its cell"}, "values": {"magnetic_order": "antiferromagnetic", "kind_of_order_is_decided_in_this_method": false, "net_moment_μB_per_formula_unit": 0.0, "site_moments_μB": {"Ti": [0.41, -0.41], "Mn": [2.94, -2.94, 2.91, -2.91]}, "list_of_orders": [{"order": "spins opposed in 2/3 of the Mn–Mn pairs at 2.41 Å, 2/3 at 2.59 Å, 2/3 of the Mn–Ti pairs at 2.90 Å, 2/3 at 2.92 Å, 1/3 of the Mn–Mn pairs at 4.30 Å and 2/3 at 4.34 Å (0.7 μB on Ti)", "energy_meV_per_magnetic_atom": -49}, {"order": "the ground state's order (spins opposed in 2/3 of the Mn–Mn pairs at 2.41 Å, 2/3 at 2.59 Å, 2/3 of the Mn–Ti pairs at 2.90 Å, 1/3 at 2.92 Å, 1/3 of the Mn–Mn pairs at 4.30 Å and 2/3 at 4.34 Å)", "energy_meV_per_magnetic_atom": -39}, {"order": "spins opposed in 2/3 of the Mn–Mn pairs at 2.41 Å, 2/3 at 2.59 Å, 2/3 of the Mn–Ti pairs at 2.90 Å, 2/3 at 2.92 Å, 2/3 of the Mn–Mn pairs at 4.30 Å and 2/3 at 4.34 Å (0.8 μB on Ti)", "energy_meV_per_magnetic_atom": -11.8}, {"order": "Mn opposed to Ti (spins opposed in none of the Mn–Mn pairs at 2.41 Å, none at 2.59 Å, all of the Mn–Ti pairs at 2.90 Å, all at 2.92 Å, none of the Mn–Mn pairs at 4.30 Å and none at 4.34 Å) (1.2 μB on Ti)", "energy_meV_per_magnetic_atom": 0}]}, "ground_state": {"method": "r²SCAN", "program": "dft", "energy_above_hull_meV_per_atom": 31}, "notes_on_the_results": {"notes": ["By their coarse meshes of k-points, the list's energies can be several meV off.", "The magnetic order is undecided, since the lowest states are too close to rank with confidence. One of them has a net moment of 1.0 μB per formula unit, and the values are for another. Spins are opposed in 2/3 of the Mn–Mn pairs at 2.41 Å and in 2/3 at 2.59 Å.", "This is the lowest state found from 30 collinear starts. The list's distances and energies, per Mn, are from rougher runs with fewer k-points, on one structure close to the final one. With the two compared states relaxed and with the full k-points, this state lies 194 meV per Mn below the state without moments. The order that is lowest in the list ends 3.3 meV per Mn above this one. The list leaves out further states, from −4.7 up.", "By our own fit to the orders' energies, the couplings compete. So a non-collinear order, which this search leaves out, may be lower.", "In its magnetic order, a distortion strains the crystal by up to 2.7% and shifts atoms by up to 0.04 Å, which is averaged out in the structure that is given."]}}